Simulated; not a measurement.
{"property": "wetting of a surface by a metal: the energies of its first pseudomorphic layers", "metal": "V", "substrate": "Ir(100)", "series": ["Whole layers on Ir(100), by the metal", "Whole layers of V, by the substrate"], "slab": "The slab was cut from the bulk crystal, and its lowest 2 atoms are held. Its cell has 9 atoms.", "method": "Plane-wave PAW DFT, with a dipole correction, a 18×18 k-mesh shifted off Γ and 0.15 eV of Gaussian smearing, from which the energies are extrapolated to none. r²SCAN+rVV10 (cutoff 570 eV) chose the structures. PBEsol (420 eV), rev-vdW-DF2 (420 eV) and RPBE (420 eV) relaxed those again wherever they give a value, with no wider search. Each of these has its own lattice constant. In the DFT code each final energy had a search for lower electronic states with collinear spins, which doesn't try every magnetic order. There is no spin–orbit, zero-point or thermal term, and no vibrations were calculated. The free atom is in each method's lowest state, which needn't be the real atom's.", "search": "Each layer has one atom in the face's smallest cell. It was relaxed from each deep hollow of the best stack so far. Each method then relaxed the best again from a shifted start with no symmetry, while the other places may be saddles. The buried layer began as the first, with its atom and the substrate's top one swapped. The face's smallest cell allows nothing with a longer period, such as a slightly denser or looser layer, a dislocation, a ripple, or an alloy or antiferromagnetic order within a layer, any of which could lie lower. The clean face is unreconstructed too, which favours wetting where the real one reconstructs.", "definitions": "A layer's energy is the best stack's with it less the best without it, for each atom, over the unstrained bulk metal. If the first is negative, a whole layer is lower than large islands on this bare surface, so the metal wets it in equilibrium. If it's positive, this pseudomorphic layer alone doesn't wet.", "known_errors": "This method missed our own mark against measurements. In r²SCAN+rVV10 the first layer's sign gave the observed growth in 29 of 35 pairs, and wrongly said 'wets' in 1 and 'does not wet' in 5, while guessing that metals alone are wetted gets 29. Most of the latter misses are cobalt's. Real growth needn't be in equilibrium, and no nitride or carbide was among those pairs. On twelve of their own faces, metals' layers, which should be zero, were within 0.04 eV of it (about 1% of their cohesive energies). The smallest cell can hold a layer that isn't stable. Growing a stack layer by layer can miss a lower one. ", "doubts": ["Some of these results are doubtful; see the notes after them."], "layers'_energies_over_the_bulk_metal_eV": {"layer 1": {"r²SCAN+rVV10": -0.72, "PBEsol": -0.43, "rev-vdW-DF2": -0.41, "RPBE": -0.39}, "layer 2": {"r²SCAN+rVV10": -0.03, "PBEsol": -0.06, "rev-vdW-DF2": -0.08, "RPBE": -0.06}, "layer 3": {"r²SCAN+rVV10": 0.27, "PBEsol": 0.17, "rev-vdW-DF2": 0.15, "RPBE": 0.17}}, "agreement_on_the_sign": {"layer 1": "all 4 methods agree", "layer 2": "too close to tell, as a value is within 0.04 eV of zero", "layer 3": "all 4 methods agree"}, "first_layer's_change_of_the_surface_energy_J_per_m2": {"r²SCAN+rVV10": -1.58, "PBEsol": -0.95, "rev-vdW-DF2": -0.89, "RPBE": -0.82}, "first_layer's_binding_against_free_atoms_eV": {"r²SCAN+rVV10": 5.63, "PBEsol": 6.41, "rev-vdW-DF2": 5.98, "RPBE": 5.22}, "first_layer_buried_under_the_substrate's_top_layer_over_lying_on_it_eV": {"r²SCAN+rVV10": -0.85, "PBEsol": -1.0, "rev-vdW-DF2": -1.05, "RPBE": -1.06}, "free_atom's_unpaired_electrons": {"r²SCAN+rVV10": 5.0, "PBEsol": 5.0, "rev-vdW-DF2": 5.0, "RPBE": 5.0}, "bulk_metal_cohesive_energy_eV": {"r²SCAN+rVV10": 4.91, "PBEsol": 5.97, "rev-vdW-DF2": 5.56, "RPBE": 4.83}, "in_r²SCAN+rVV10": {"surface_cell_ang": [[2.711, 0.0], [0.0, 2.711]], "bulk_metal": "bcc, with a = 2.975 Å", "principal_strains_of_the_layers_percent": {"against its own bcc (100)": [-8.9, -8.9], "against fcc (100) at the same volume per atom": [2.3, 2.3]}, "clean_slab": {"work_function_eV": 5.73}, "with 1 layer": {"neighbours_beneath_from_the_first_layer_up": ["4 Ir at 2.56 Å, and straight above Ir at a depth of 3.73 Å"], "bader_charges_from_the_first_layer_up_e": [0.74], "Hirshfeld_moments_from_the_first_layer_up_muB": [2.53], "top_layer's_d_band_centre_within_-10_to_8_eV_of_the_Fermi_level_eV": 0.41, "work_function_eV": 3.95, "atoms_ang": ["Ir 0.000 0.000 2.000", "Ir 1.356 1.356 3.917", "Ir 0.000 0.000 5.829", "Ir 1.356 1.356 7.758", "Ir 0.000 0.000 9.667", "Ir 1.356 1.356 11.586", "Ir 0.000 0.000 13.514", "Ir 1.356 1.356 15.388", "Ir 0.000 0.000 17.418", "V 1.356 1.356 19.118"]}, "with 2 layers": {"neighbours_beneath_from_the_first_layer_up": ["4 Ir at 2.61 Å, and straight above Ir at a depth of 3.77 Å", "4 V at 2.68 Å, and straight above Ir at a depth of 3.64 Å"], "Hirshfeld_moments_from_the_first_layer_up_muB": [0.86, -2.22], "top_layer's_d_band_centre_within_-10_to_8_eV_of_the_Fermi_level_eV": 0.54, "work_function_eV": 3.62, "atoms_ang": ["Ir 0.000 0.000 2.000", "Ir 1.356 1.356 3.917", "Ir 0.000 0.000 5.829", "Ir 1.355 1.355 7.758", "Ir -0.001 -0.001 9.667", "Ir 1.355 1.355 11.586", "Ir -0.001 -0.001 13.513", "Ir 1.354 1.354 15.394", "Ir -0.001 -0.001 17.391", "V 1.354 1.354 19.163", "V 2.708 2.708 21.032"]}, "with 3 layers": {"neighbours_beneath_from_the_first_layer_up": ["4 Ir at 2.58 Å, and straight above Ir at a depth of 3.74 Å", "1 V at 2.63 Å and 3 V at 2.64 Å, and straight above Ir at a depth of 3.53 Å", "1 V at 2.58 Å, 2 V at 2.60 Å and 1 V at 2.62 Å, and straight above V at a depth of 3.57 Å"], "Hirshfeld_moments_from_the_first_layer_up_muB": [-0.29, -0.48, 1.79], "top_layer's_d_band_centre_within_-10_to_8_eV_of_the_Fermi_level_eV": 0.62, "work_function_eV": 3.7, "atoms_ang": ["Ir 0.000 0.000 2.000", "Ir 1.356 1.356 3.917", "Ir 0.000 0.000 5.829", "Ir 1.355 1.355 7.758", "Ir -0.001 -0.001 9.668", "Ir 1.355 1.355 11.586", "Ir 0.000 0.000 13.515", "Ir 1.355 1.355 15.391", "Ir 0.001 0.001 17.410", "V 1.356 1.356 19.132", "V 2.709 2.709 20.942", "V 4.046 4.046 22.701"]}, "with the buried layer": {"top_atoms_ang": ["Ir 0.000 0.000 13.493", "Ir 1.356 1.356 15.434", "V 0.000 0.000 17.314", "Ir 1.356 1.356 18.984"]}}, "notes_on_the_results": {"doubts": ["The program questioned the state or energy of the free atom in PBEsol (fractionally_occupied_shell) and the free atom in rev-vdW-DF2 (fractionally_occupied_shell).", "With the stack of 2, a layer moved from r²SCAN+rVV10's structure by 0.3 Å in PBEsol, 0.3 Å in rev-vdW-DF2 and 0.3 Å in RPBE, so that energy is of another structure, which also affects any that is counted from it.", "With the stack of 3, a layer moved from r²SCAN+rVV10's structure by 0.3 Å in PBEsol and 0.3 Å in rev-vdW-DF2, so that energy is of another structure, which also affects any that is counted from it."]}, "run_times": ["r²SCAN+rVV10 relaxation of a bulk metal in the DFT code, 2 runs (1 atoms): 12 to 23 s each on 8 vCPUs (AMD EPYC).", "r²SCAN+rVV10 relaxation of a clean slab (9 atoms): 123 s on 16 vCPUs (AMD EPYC).", "r²SCAN+rVV10 relaxation of whole layers, with the search for lower states, in the DFT code, 10 runs (10 to 12 atoms): 206 to 3,757 s each on 8 vCPUs (AMD EPYC, Intel Xeon).", "r²SCAN+rVV10 relaxation of whole layers from a shifted start, with no symmetry, in the DFT code, 8 runs (10 to 12 atoms): 142 to 1,522 s each on 8 vCPUs (AMD EPYC).", "PBEsol relaxation of a bulk metal in the DFT code, 2 runs (1 atoms): 8 to 11 s each on 8 vCPUs (AMD EPYC).", "PBEsol relaxation of a clean slab (9 atoms): 9 s on 16 vCPUs (AMD EPYC).", "PBEsol relaxation of whole layers, with the search for lower states, in the DFT code, 4 runs (10 to 12 atoms): 111 to 522 s each on 8 vCPUs (AMD EPYC, Intel Xeon).", "PBEsol relaxation of whole layers from a shifted start, with no symmetry, in the DFT code, 4 runs (10 to 12 atoms): 72 to 206 s each on 8 vCPUs (AMD EPYC).", "rev-vdW-DF2 relaxation of a bulk metal in the DFT code, 2 runs (1 atoms): 7 to 11 s each on 8 vCPUs (AMD EPYC).", "rev-vdW-DF2 relaxation of a clean slab (9 atoms): 11 s on 16 vCPUs (AMD EPYC).", "rev-vdW-DF2 relaxation of whole layers, with the search for lower states, in the DFT code, 5 runs (10 to 12 atoms): 72 to 288 s each on 8 vCPUs (AMD EPYC).", "rev-vdW-DF2 relaxation of whole layers from a shifted start, with no symmetry, in the DFT code, 4 runs (10 to 12 atoms): 91 to 168 s each on 8 vCPUs (AMD EPYC).", "RPBE relaxation of a bulk metal in the DFT code, 2 runs (1 atoms): 9 to 10 s each on 8 vCPUs (AMD EPYC).", "RPBE relaxation of a clean slab (9 atoms): 9 s on 16 vCPUs (AMD EPYC).", "RPBE relaxation of whole layers, with the search for lower states, in the DFT code, 5 runs (10 to 12 atoms): 145 to 831 s each on 8 vCPUs (AMD EPYC, Intel Xeon).", "RPBE relaxation of whole layers from a shifted start, with no symmetry, in the DFT code, 4 runs (10 to 12 atoms): 71 to 162 s each on 8 vCPUs (AMD EPYC).", "r²SCAN+rVV10 single point of a clean slab, with the search for lower states, in the DFT code (9 atoms): 98 s on 16 vCPUs (AMD EPYC).", "r²SCAN+rVV10 states of a free atom in the DFT code (1 atoms): 83 s on 8 vCPUs (AMD EPYC).", "PBEsol single point of a clean slab, with the search for lower states, in the DFT code (9 atoms): 37 s on 16 vCPUs (AMD EPYC).", "PBEsol states of a free atom in the DFT code (1 atoms): 22 s on 8 vCPUs (AMD EPYC).", "rev-vdW-DF2 single point of a clean slab, with the search for lower states, in the DFT code (9 atoms): 44 s on 16 vCPUs (AMD EPYC).", "rev-vdW-DF2 states of a free atom in the DFT code (1 atoms): 48 s on 8 vCPUs (AMD EPYC).", "RPBE single point of a clean slab, with the search for lower states, in the DFT code (9 atoms): 42 s on 16 vCPUs (AMD EPYC).", "RPBE states of a free atom in the DFT code (1 atoms): 31 s on 8 vCPUs (AMD EPYC)."]}